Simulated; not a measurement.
{"formula": "BaIrB", "space_group": "Cmce", "property": "plasma frequency and Fermi velocity", "method": {"name": "r²SCAN", "program": "The DFT code and BoltzTraP2 26.3.1", "known_error": "In our tests on 28 metals, its plasma frequencies missed the measured ones by 13% in the median and were mostly too high, most of all in the magnets Fe and FeSn, at 1.7 and 2.6 times the measured."}, "notes": ["BoltzTraP2 interpolated the bands from 2464 irreducible k-points. The sums over the Fermi surface are at 300 K, without spin–orbit coupling. The plasma frequency is Drude's, unscreened. All electrons are taken to have one mean free path λ, which isn't calculated. Correlations that make electrons heavier are left out."], "caution": "The crystal's structure or ground state is in some doubt; see the notes after the results.", "values": {"plasma_frequency_eV": 2.47, "rms_fermi_velocity_1e5_m_per_s": 3.87, "resistivity_times_mean_free_path_1e-16_ohm_m2": 33.5, "lowest_plasma_frequency_eV": 1.67, "highest_plasma_frequency_eV": 2.84, "resistivity_times_mean_free_path_along_best_axis_1e-16_ohm_m2": 28.3, "resistivity_times_mean_free_path_along_worst_axis_1e-16_ohm_m2": 51.1}, "structure": {"cell": {"a": 10.24, "b": 7.123, "c": 7.093}, "sites": [["Ba", "8d", 0.1865, 0, 0], ["Ir", "8f", 0, 0.1378, 0.3623], ["B", "8f", 0, 0.1548, 0.6557]], "relaxed_in": "r²SCAN", "starting_structure": "a guess, made by putting other elements into another crystal's structure, and relaxing or resizing it with learned potentials"}, "ground_state": {"method": "r²SCAN", "program": "dft", "energy_above_hull_meV_per_atom": 0, "magnetic_order": "none"}, "notes_on_the_results": {"notes": ["The plasma frequency is 2.84 eV along c, 2.74 along b and 1.67 along a, with a root mean square of 2.47. On their own k-mesh, these sums have 0.34 states per eV and atom at the Fermi level.", "The resistivity times λ is 28.3 × 10⁻¹⁶ Ω m² along c, 29.0 along b and 51.1 along a, with a harmonic mean of 33.5.", "The remaining notes are on the crystal's structure and ground state.", "Learned potentials relaxed some other structures of this formula and put them higher, and DFT didn't calculate them, so one may still be lower."]}, "run_times": {"this_property": ["r²SCAN single point with band energies, 10 runs (12 atoms, 192 k-points): from 10 s (bands at 60 k-points) to 45 s (bands at 1,232 k-points) on 16 vCPUs (AMD EPYC), summing to 4.2 min.", "BoltzTraP2, band interpolation and Boltzmann transport, 5 runs (12 atoms, 5 bands): from 3 s (60 irreducible k-points) to 31 s (2,464 irreducible k-points) on 4 vCPUs (Intel Xeon), summing to 46 s.", "Together these used 71 vCPU-minutes."]}}